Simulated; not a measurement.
{"formula": "Pd6InSb", "space_group": "P4/mmm", "property": "Bader charges", "method": {"name": "r²SCAN, with Bader's analysis of the density", "program": "our DFT code", "known_error": "In our tests on over 100 crystals, our DFT code's and VASP's mean charges of an element differed by 0.01 e in the median, and by about 0.3 e at most, in perchlorates, where our DFT code's match a calculation with all the electrons."}, "notes": ["Sites are numbered by element in the order of the structure's list, and are given only where an element's atoms differ by 0.05 e or more.", "A Bader charge is not an oxidation state: in a salt it's usually smaller, and in an alloy it also counts how the atoms share the space.", "Our own script averages the atoms' charges, and gives any maximum of the density on a bond between two like atoms of a non-metal or metalloid to those atoms.", "Electrons between the atoms, as in an electride, count as an atom's unless the density has a maximum there.", "The values leave out spin–orbit coupling."], "structure": {"cell": {"a": 4.003, "c": 8.024}, "sites": [["Pd", "1a", 0, 0, 0], ["Pd", "1b", 0, 0, 0.5], ["Pd", "4i", 0, 0.5, 0.252], ["In", "1c", 0.5, 0.5, 0], ["Sb", "1d", 0.5, 0.5, 0.5]], "relaxed_in": "r²SCAN", "starting_structure": "a guess, made by putting other elements into a known structure and scaling its cell"}, "values": {"mean_charges_e": {"Pd": -0.25, "In": 0.83, "Sb": 0.69}, "charges_of_unlike_sites_e": {"Pd1": -0.29, "Pd2": -0.22, "Pd3": -0.25}, "mean_basin_volumes_Å3": {"Pd": 16.2, "In": 14.8, "Sb": 16.8}}, "ground_state": {"method": "r²SCAN", "program": "our DFT code", "energy_above_hull_meV_per_atom": 4, "magnetic_order": "none"}, "run_times": {"this_property": ["Our DFT code, r²SCAN single point with Bader charges (8 atoms, 648 k-points): 35 s on 4 vCPUs (Intel Xeon)."]}}